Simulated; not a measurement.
{"property": "nucleation of a metal on a surface: a small cluster, flat against heaped", "metal": "Nb", "atoms": 4, "substrate": "monolayer MoTe₂", "series": ["Nb clusters on monolayer MoTe₂, by the number of atoms", "Clusters of 4 atoms on monolayer MoTe₂, by the metal", "Clusters of 4 Nb atoms, by the substrate"], "slab": "It's one free-standing layer. Its cell has 48 atoms.", "method": "Plane-wave PAW DFT, with a dipole correction, a 2×2 k-mesh and 0.03 eV of Gaussian smearing, from which the energies are extrapolated to none. r²SCAN+rVV10 (cutoff 450 eV) chose the structures. PBEsol (420 eV) and rev-vdW-DF2 (420 eV) relaxed those again wherever they give a value, with no wider search. Each of these has its own lattice constant. HSE06+D3(BJ) (420 eV) gives single points on r²SCAN+rVV10's structures. In the DFT code each final energy had a search for lower electronic states with collinear spins, which doesn't try every magnetic order. There is no spin–orbit, zero-point or thermal term, and no vibrations were calculated. The free atom is in each method's lowest state, which needn't be the real atom's.", "search": "The learned potentials PET-MAD-S v1.6.0 and PET-OMat-S v1.0.0 (with D3) and a third one relaxed 450 random, grown and altered starts, and any that split or came within 4.3 Å of its periodic image was dropped. r²SCAN+rVV10 at 450 eV on a 1×1 k-mesh shifted off Γ began to relax 16 of their low structures, and went on with 8, of which 3 had the full settings. A potential also chose some of the relaxations' steps, but every structure here ends on DFT's own forces (at most 0.06 eV/Å, or 0.08 in the other relaxed methods).", "definitions": "A cluster is heaped if an atom sits on top of others, or stands over 1.2 Å above one and clearly further from the slab, so an upright one counts. Any other is called flat, and can be tilted, puckered or even three-dimensional. Either may be a saddle. One under which a bond of the slab has parted counts apart, as reacted. Reactions, alloying and defects weren't searched for. But for their difference, the energies are of the lower of flat and heaped, and a positive binding is a gain.", "known_errors": "This method missed our own marks against measurements. In r²SCAN+rVV10, dimers' binding on metals had a median error of 47% (0.09 eV; always guessing the measured median gives 34%), too strong in 6 of 14, with the right sign in 10 of 11 changes over 0.1 eV. Lone atoms' binding, nearly all on metals, had a median error of 26% (0.53 eV; always guessing the measured median gives 15%), too strong in 21 of 26, with the right sign in 48 of 62 changes over 0.1 eV. Whether the flat cluster of six is the lower gave the observed wetting in 50 of 59 pairs, and wrongly said 'wets' in 9 and 'does not wet' in 0, while guessing that metals alone are wetted gets 50. No nitride, silica or passivated face was among these. A search of twice the effort from another seed, on 25 random pairs of this sort, ended over 0.1 eV lower for 8 of 129 structures and as much higher for 1 (by at most 1.2 eV, or 11% of that one's binding against free atoms). It found 6 forms that the first hadn't, and missed 3. With a denser mesh (and a metal one layer thicker) or a wider sheet, the binding per atom of 12 clusters of four against free atoms moved by at most 0.09 eV (2%). Heaped less flat moved by at most 0.11 eV (10% of its mean size), but for one case whose new search missed the lowest heap, by 2.0 eV.", "doubts": ["Some of these results are doubtful; see the notes after them."], "energies_eV": {"heaped less flat, for the whole cluster (positive if flat is lower)": {"r²SCAN+rVV10": -0.5, "PBEsol": -0.58, "rev-vdW-DF2": -0.51, "HSE06+D3(BJ)": -0.69}, "binding per atom, against lone adatoms": {"r²SCAN+rVV10": 1.77, "HSE06+D3(BJ)": 1.68}, "binding of the last atom, against a lone adatom": {"r²SCAN+rVV10": 2.73}, "energy per atom over the bulk metal": {"r²SCAN+rVV10": 2.84, "PBEsol": 2.84, "rev-vdW-DF2": 2.77}, "binding per atom, against free atoms": {"r²SCAN+rVV10": 3.92, "PBEsol": 4.87, "rev-vdW-DF2": 4.57, "HSE06+D3(BJ)": 4.16}, "binding against two clusters, of 2 and 2 atoms": {"r²SCAN+rVV10": 4.09, "PBEsol": 4.29, "rev-vdW-DF2": 4.07, "HSE06+D3(BJ)": 4.07}}, "agreement_on_the_sign": {"heaped less flat, for the whole cluster (positive if flat is lower)": "all 4 methods agree", "binding per atom, against lone adatoms": "all 4 methods agree"}, "structures_in_r²SCAN+rVV10": {"surface_cell_ang": [[14.16, 0.0], [7.08, 12.26]], "flat": {"shape": "planar", "raised_atoms": 0, "distances_between_neighbours_ang": [2.26, 2.33, 2.42, 2.61, 2.75], "each_atom's_nearest_in_the_slab_ang": ["Te 2.99", "Te 2.72", "Te 2.89, Te 3.03, Te 3.07", "Te 2.71"], "heights_over_the_clean_slab's_highest_atom_but_H_ang": [2.73, 2.59, 2.01, 2.32], "largest_move_of_a_slab_atom_but_H_ang": 0.22, "bader_charge_e": 1.09, "atoms'_Hirshfeld_moments_muB": [-0.5, 0.4, 0.1, 0.9], "moment_of_the_cell_muB": 2.0, "highest_filled_and_lowest_empty_level_on_the_mesh_from_the_vacuum_eV": [-3.91, -3.44], "binding_within_the_cluster_lifted_off_and_frozen_eV": 11.5, "binding_of_that_frozen_cluster_to_the_slab_eV": 3.68, "distance_to_its_periodic_image_ang": 10.3, "atoms_from_its_middle_ang": ["Nb 1.05 -0.72 0.32", "Nb -1.23 -1.51 0.18", "Nb -1.16 0.75 -0.40", "Nb 1.33 1.48 -0.09"], "nearest_slab_atoms_ang": ["Te 0.40 1.76 -2.62", "Te -1.43 -1.45 -2.53", "Te 2.09 -1.38 -2.41", "Te -3.31 1.78 -2.28", "Te 3.84 1.72 -2.34"]}, "heaped": {"shape": "three-dimensional", "raised_atoms": 1, "distances_between_neighbours_ang": [2.51, 2.61, 2.61, 2.62, 2.62, 2.67], "each_atom's_nearest_in_the_slab_ang": ["Te 2.72, Te 2.72, Te 3.03", "Te 2.76, Te 2.76", "Te 4.50", "Te 2.71, Te 2.72, Te 3.02"], "heights_over_the_clean_slab's_highest_atom_but_H_ang": [1.71, 2.0, 3.88, 1.7], "largest_move_of_a_slab_atom_but_H_ang": 0.34, "bader_charge_e": 1.51, "atoms'_Hirshfeld_moments_muB": [0.0, -0.1, -0.1, 0.0], "moment_of_the_cell_muB": -2.0, "highest_filled_and_lowest_empty_level_on_the_mesh_from_the_vacuum_eV": [-3.83, -3.57], "binding_within_the_cluster_lifted_off_and_frozen_eV": 11.71, "binding_of_that_frozen_cluster_to_the_slab_eV": 3.96, "distance_to_its_periodic_image_ang": 11.5, "atoms_from_its_middle_ang": ["Nb 1.33 0.70 -0.61", "Nb 0.00 -1.53 -0.32", "Nb 0.00 0.13 1.56", "Nb -1.34 0.70 -0.62"], "nearest_slab_atoms_ang": ["Te 0.00 2.22 -2.43", "Te -1.95 -1.37 -2.26", "Te 1.95 -1.36 -2.27", "Te -3.53 1.92 -2.30", "Te 3.54 1.92 -2.29", "Te 0.00 -4.27 -2.28", "Mo -1.73 0.72 -3.99"]}}, "states_in_HSE06+D3(BJ)": {"flat": {"moment_of_the_cell_muB": 2.0, "highest_filled_and_lowest_empty_level_on_the_mesh_from_the_vacuum_eV": [-4.0, -3.23]}, "heaped": {"moment_of_the_cell_muB": -2.0, "highest_filled_and_lowest_empty_level_on_the_mesh_from_the_vacuum_eV": [-4.02, -3.4]}, "clean slab": {"band_edges_from_the_vacuum_on_a_3x3_mesh_through_Gamma_eV": [-5.21, -3.7]}, "D3's_part_of_heaped_less_flat_which_can_jump_with_coordination_eV": -0.1}, "lone_adatom": {"binding_against_the_free_atom_eV": {"r²SCAN+rVV10": 2.15, "HSE06+D3(BJ)": 2.48}, "in_r²SCAN+rVV10": {"each_atom's_nearest_in_the_slab_ang": ["Te 2.69, Te 2.69, Te 2.69"], "heights_over_the_clean_slab's_highest_atom_but_H_ang": [1.58], "largest_move_of_a_slab_atom_but_H_ang": 0.19, "bader_charge_e": 0.7, "atoms'_Hirshfeld_moments_muB": [2.9], "moment_of_the_cell_muB": 5.0, "highest_filled_and_lowest_empty_level_on_the_mesh_from_the_vacuum_eV": [-3.96, -3.38]}}, "free_atom's_unpaired_electrons": {"r²SCAN+rVV10": 5.0, "PBEsol": 5.0, "rev-vdW-DF2": 5.0, "HSE06+D3(BJ)": 5.0}, "bulk_metal_cohesive_energy_eV": {"r²SCAN+rVV10": 6.76, "PBEsol": 7.7, "rev-vdW-DF2": 7.34}, "clean_slab_in_r²SCAN+rVV10": {"band_edges_from_the_vacuum_on_a_3x3_mesh_through_Gamma_eV": [-5.07, -3.9]}, "other_runs": "Those of the lone adatom, the clean slab and the other references are in this pair's record of two atoms, and each smaller cluster's in its own.", "notes_on_the_results": {"doubts": ["With 1 and 2 Nb a reacted structure lies lower in r²SCAN+rVV10, so the intact ones that the energies use are only metastable.", "The program questioned the state or energy of the flat cluster of 3 in rev-vdW-DF2 (unconfirmed_state), the flat cluster in HSE06+D3(BJ) (unconfirmed_state), the free atom in PBEsol (fractionally_occupied_shell) and the free atom in rev-vdW-DF2 (fractionally_occupied_shell)."]}, "run_times": ["relaxations with a learned potential, and not DFT, 5 runs (52 atoms): 1 to 9 s each on one shared H100.", "search for a cluster's structures on the learned potential PET-MAD-S v1.6.0 (52 atoms): 163 s on 8 vCPUs (Intel Xeon).", "search for a cluster's structures on the learned potential PET-OMat-S v1.0.0 (52 atoms): 369 s on 8 vCPUs (AMD EPYC).", "r²SCAN+rVV10 points of a first look at a cluster, in the DFT code, 11 runs (52 atoms): 15 to 31 s each on one H100.", "r²SCAN+rVV10 points of a first look at a cluster (first steps chosen on PET-MAD-S v1.6.0, corrected to them), in the DFT code, 2 runs (52 atoms): 23 to 27 s each on one H100.", "r²SCAN+rVV10 points of a first look at a cluster (first steps chosen on PET-OMat-S v1.0.0, corrected to them), in the DFT code, 3 runs (52 atoms): 30 to 32 s each on one H100.", "r²SCAN+rVV10 points that relax a cluster (first steps chosen on PET-OMat-S v1.0.0, corrected to them), in the DFT code, 3 runs (52 atoms): 16 to 32 s each on one H100.", "r²SCAN+rVV10 points that relax a cluster, in the DFT code, 5 runs (52 atoms): 22 to 45 s each on one H100.", "r²SCAN+rVV10 points that relax a cluster, with the search for lower states (first steps chosen on PET-OMat-S v1.0.0, corrected to them), in the DFT code (52 atoms): 71 s on one H100.", "r²SCAN+rVV10 points that relax a cluster, with the search for lower states, in the DFT code, 2 runs (52 atoms): 50 to 62 s each on one H100.", "PBEsol points that relax a cluster, with the search for lower states, in the DFT code, 2 runs (52 atoms): 30 to 38 s each on one H100.", "rev-vdW-DF2 points that relax a cluster, with the search for lower states, in the DFT code, 2 runs (52 atoms): 36 to 45 s each on one H100.", "HSE06+D3(BJ) single point of a cluster on its slab, with the search for lower states, in the DFT code, 2 runs (52 atoms): 100 to 142 s each on one H100.", "r²SCAN+rVV10 single points of a cluster lifted off its slab, with the search for lower states, in the DFT code, 2 runs (4 atoms): 12 to 14 s each on one H100."]}